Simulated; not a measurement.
{"formula": "K2ScP2S7", "space_group": "P-1", "property": "effective masses", "method": {"name": "r²SCAN+rVV10 without spin–orbit coupling or phonons, as the bare bands' conductivity masses, averaged over each edge's carriers at 300 K", "program": "The DFT code and BoltzTraP2 26.3.1", "known_error": "We have no test on bands as narrow as its holes', whose masses depend strongly on the functional, and whose real carriers often hop as small polarons, while in our tests the electrons' masses of 12 semiconductors were 8% off HSE06's."}, "notes": ["A carrier's mass is the harmonic mean over directions.", "The distance to the next band is the least at one k-point, among the states within 0.1 eV of the edge.", "Coordinates of k are in the reciprocal axes of the conventional cell.", "The remaining notes are on the crystal's structure and ground state.", "The gap in r²SCAN+rVV10 is typically 20 to 30% too narrow, by our tests."], "caution": "The crystal's structure or ground state is in some doubt; see the notes after the results.", "values": {"electron_mass_mₑ": 2.2, "electron_masses_by_direction_mₑ": {"at 5° from [101]": 1.0, "at 29° from [11−1]": 2.9, "at 7° from the normal to the ac plane": 17}, "electron_density_of_states_mass_mₑ": 4.0, "effective_density_of_conduction_states_at_300_K_per_cm3": 2e+20, "conduction_bottom_at": "near k = (0.1, 0.33, 0.43)", "distance_to_the_next_conduction_band_eV": 0.09, "hole_mass_mₑ": 4.1, "hole_masses_by_direction_mₑ": {"at 8° from [10−1]": 2.7, "at 30° from a": 4.2, "at 6° from b": 7.7}, "hole_density_of_states_mass_mₑ": 4.7, "effective_density_of_valence_states_at_300_K_per_cm3": 2.6e+20, "valence_top_at": "near k = (0.12, 0.19, −0.27)", "distance_to_the_next_valence_band_eV": 0.02}, "structure": {"cell": {"a": 6.434, "b": 8.708, "c": 11.736, "alpha": 79.66, "beta": 74.67, "gamma": 69.25}, "sites": [["K", "2i", 0.072, 0.1402, 0.3371], ["K", "2i", 0.1253, 0.2172, 0.9296], ["Sc", "2i", 0.3954, 0.5271, 0.3364], ["P", "2i", 0.307, 0.273, 0.5831], ["P", "2i", 0.4843, 0.6059, 0.9272], ["S", "2i", 0.0232, 0.2039, 0.6436], ["S", "2i", 0.2086, 0.4618, 0.1885], ["S", "2i", 0.2253, 0.5258, 0.5676], ["S", "2i", 0.2549, 0.5871, 0.8443], ["S", "2i", 0.3994, 0.8166, 0.9985], ["S", "2i", 0.4764, 0.2113, 0.4161], ["S", "2i", 0.4843, 0.8069, 0.2987]], "relaxed_in": "r²SCAN+rVV10", "starting_structure": "a guess, made by putting other elements into another crystal's structure, and relaxing or resizing it with learned potentials"}, "ground_state": {"method": "r²SCAN+rVV10", "program": "dft", "energy_above_hull_meV_per_atom": 0, "magnetic_order": "none"}, "notes_on_the_results": {"notes": ["The remaining notes are on the crystal's structure and ground state.", "The crystal's relaxation moved far from the starting structure.", "The crystal's relaxation began in space group P1 with 24 atoms in the primitive cell, and ended within 0.03 Å of the higher symmetry of space group P-1."]}, "run_times": {"this_property": ["r²SCAN+rVV10 single point with band energies, 6 runs (24 atoms, 18 k-points): from 12 s (bands at 2 k-points) to 84 s (bands at 320 k-points) on 16 vCPUs, summing to 4.0 min.", "BoltzTraP2, band interpolation and Boltzmann transport (24 atoms, 9 bands, 581 irreducible k-points): 8 s on 4 vCPUs (AMD EPYC).", "Together these used 64 vCPU-minutes."]}}